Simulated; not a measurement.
{"formula": "Fr2AgCuF6", "space_group": "I4/mmm", "property": "magnetic ground state among collinear orders", "method": {"name": "r²SCAN", "program": "dft", "known_error": "On insulators without a U in our tests, it told rightly whether a magnet has a net moment or is an antiferromagnet in 124 of 135, missed measured ordered moments by 0.4 μB on average, and gave an order to 9 of 22 that really have none."}, "notes": ["The moments are spins alone, and a site's is that within a sphere whose radius is about 0.4 of its atom's shortest bond.", "A label such as F1 counts that element's sites, in the structure's order.", "The values with spin–orbit coupling rest on a further run, with no atom moved and the spins started along c. All the others leave it out.", "Nearly all the compounds of Fr from which the hull is built are copies of like elements' compounds, so a missing competing phase is likelier than usual."], "caution": "Some of these results are doubtful; see the notes after them.", "structure": {"cell": {"a": 6.299, "c": 8.596}, "sites": [["Fr", "4d", 0, 0.5, 0.25], ["Ag", "2a", 0, 0, 0], ["Cu", "2b", 0, 0, 0.5], ["F", "4e", 0, 0, 0.2715], ["F", "8h", 0.2832, 0.2832, 0]], "relaxed_in": "r²SCAN", "starting_structure": "a guess, made by putting other elements into another crystal's structure, with its cell estimated from like compounds, by learned potentials and a fit to DFT's volumes"}, "values": {"magnetic_order": "antiferromagnetic", "kind_of_order_is_decided_in_this_method": true, "net_moment_μB_per_formula_unit": 0.0, "site_moments_μB": {"Cu": [1.1, -1.1], "F1": [0.1, -0.1], "F2": [0.11, -0.11]}, "with_spin_orbit": {"sizes_of_spin_moments_μB": {"Cu": 1.1}}, "without_it_on_the_same_k_points": {"sizes_of_spin_moments_μB": {"Cu": 1.1}}, "list_of_orders": [{"order": "the ground state's order (spins opposed in all of the Cu–Cu pairs at 6.19 Å)", "energy_meV_per_magnetic_atom": -40}, {"order": "spins opposed in half of the Cu–Cu pairs at 6.19 Å", "energy_meV_per_magnetic_atom": -26}, {"order": "parallel spins", "energy_meV_per_magnetic_atom": 0}]}, "ground_state": {"method": "r²SCAN", "program": "dft", "energy_above_hull_meV_per_atom": 0}, "notes_on_the_results": {"notes": ["By their coarse meshes of k-points, the list's energies can be several meV off.", "Spins are opposed in all of the Cu–Cu pairs at 6.19 Å and in none at 6.30 Å. The spins form alternating (001) layers, 4.3 Å apart.", "This is the lowest state found from 15 collinear starts. The list's distances and energies, per Cu, are from rougher runs with fewer k-points, on one structure close to the final one. With the two compared states relaxed and with the full k-points, this state lies 194 meV per Cu below the state that parallel spins led to. Some spins of a parallel start turned over by themselves, so there is no relaxed parallel state to compare with.", "Without a U, the gap in r²SCAN of a compound with moments on an open d shell can be several times too narrow."]}}